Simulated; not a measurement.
{"series": "Selective deposition: HfCp(NMe₂)₃ [(cyclopentadienyl)tris(dimethylamido)hafnium] on a layer of tBuCOOH [pivalic acid] on each surface", "what_changes": "the surface", "about": "These values are gathered from the members' own records, and the series may have further members that aren't given here. A pair of members is compared in the methods that have both. The methods disagree on it if two put it in opposite orders, each by more than any stated margin, and it's otherwise too close to tell if one is within that margin. Signs are counted likewise. A percentage is null where the mean size is within the margin. Agreement between methods doesn't show that they're right.", "quantities": [{"quantity": "the whole precursor's adsorption energy on the full layer, in eV", "methods_and_checks": ["Plane-wave PAW DFT on slabs in the DFT code. Learned potentials proposed the structures, r²SCAN+rVV10 converged them, and any other method is a single point on those. Energies have no zero-point terms. Each member has the fastest of its searched reactions, by transition-state theory at 250 °C and 10 Pa, so the sort can change along the series. A product can fall back until its by-product leaves, or until a further step uses it up, which is assumed to take a second. An H atom that splits off an arriving molecule on a metal is assumed not to return. The layer is one packing in a small periodic cell, on an ideal slab, and a missing molecule repeats in every cell. A real layer has a range of gaps, and boundaries and dirt, and can spread aside to make room. A co-reactant can also change it, as by hydrolysing a silane's remaining ligands. So these numbers don't say whether a real film grows. No barrier in a layer has been checked against a measurement. Forty cases on layers were searched again, from another seed and with twice the effort. In r²SCAN+rVV10, 76 bound states moved by 0.06 eV on average (5% of the binding), and three were lower by 0.2 to 0.9 eV. 126 reactions' tops moved by 0.15 eV (13% of their mean distance from the gas's level): 12 were lower by 0.2 to 1.3 eV, and 14 higher by 0.2 to 1.0. So the fastest rate at 250 °C moved over a hundredfold on 17 of 75 faces. Both searches share their potentials and their rules for sites, and can miss the same path. These are calculated steps on ideal slabs, and no forecast of whether or where a film grows, even where the methods agree. A rule that we built on such steps called 22 of 50 published cases of selective deposition rightly (44%), where always saying “no selectivity” gets 25."], "members": [{"member": "amorphous SiO₂ with 4.1 OH per nm²", "r²SCAN+rVV10": -0.89, "rev-vdW-DF2": -0.83, "optB88-vdW": -1.27, "HSE06-D3(BJ)": -0.95, "ωB97M-V": -1.07}, {"member": "amorphous Si₃N₄ with 4.3 NH₂ and 4.3 NH per nm²", "r²SCAN+rVV10": -0.75, "rev-vdW-DF2": -0.67, "optB88-vdW": -0.99, "HSE06-D3(BJ)": -0.75, "ωB97M-V": -0.88}, {"member": "bare Cu(111)", "r²SCAN+rVV10": -0.62, "rev-vdW-DF2": -0.57, "optB88-vdW": -0.84}, {"member": "bare Ru(0001)", "r²SCAN+rVV10": -0.64, "rev-vdW-DF2": -0.55, "optB88-vdW": -0.83}]}, {"quantity": "the energy of the fastest reaction's top on the full layer, from the reactants, in eV", "methods_and_checks": ["Plane-wave PAW DFT on slabs in the DFT code. Learned potentials proposed the structures, r²SCAN+rVV10 converged them, and any other method is a single point on those. Energies have no zero-point terms. Each member has the fastest of its searched reactions, by transition-state theory at 250 °C and 10 Pa, so the sort can change along the series. A product can fall back until its by-product leaves, or until a further step uses it up, which is assumed to take a second. An H atom that splits off an arriving molecule on a metal is assumed not to return. The layer is one packing in a small periodic cell, on an ideal slab, and a missing molecule repeats in every cell. A real layer has a range of gaps, and boundaries and dirt, and can spread aside to make room. A co-reactant can also change it, as by hydrolysing a silane's remaining ligands. So these numbers don't say whether a real film grows. No barrier in a layer has been checked against a measurement. Forty cases on layers were searched again, from another seed and with twice the effort. In r²SCAN+rVV10, 76 bound states moved by 0.06 eV on average (5% of the binding), and three were lower by 0.2 to 0.9 eV. 126 reactions' tops moved by 0.15 eV (13% of their mean distance from the gas's level): 12 were lower by 0.2 to 1.3 eV, and 14 higher by 0.2 to 1.0. So the fastest rate at 250 °C moved over a hundredfold on 17 of 75 faces. Both searches share their potentials and their rules for sites, and can miss the same path. These are calculated steps on ideal slabs, and no forecast of whether or where a film grows, even where the methods agree. A rule that we built on such steps called 22 of 50 published cases of selective deposition rightly (44%), where always saying “no selectivity” gets 25."], "members": [{"member": "amorphous SiO₂ with 4.1 OH per nm²", "note": "O–H* + HfCp(NMe₂)₃ → O–Hf(C₅H₅)(NMe₂)₂* + HNMe₂.", "r²SCAN+rVV10": 0.45, "rev-vdW-DF2": 0.69, "optB88-vdW": 0.05, "HSE06-D3(BJ)": 0.57, "ωB97M-V": 0.24}, {"member": "amorphous Si₃N₄ with 4.3 NH₂ and 4.3 NH per nm²", "note": "[C₅H₉O₂]* + HfCp(NMe₂)₃ → NMe₂* + [C₅H₉O₂]Hf(C₅H₅)(NMe₂)₂, where the inhibitor's group is in square brackets. Its top is a constrained structure, and no saddle. Somewhere on its path other bonds changed too, or an inhibitor was pushed up.", "r²SCAN+rVV10": 5.83, "rev-vdW-DF2": 6.1, "optB88-vdW": 5.75, "HSE06-D3(BJ)": 6.24, "ωB97M-V": 5.68}, {"member": "bare Cu(111)", "note": "HfCp(NMe₂)₃ → C₁₁H₂₂HfN₃* + H*, by C–H scission. Its product has a HfC₁₁H₂₂N₃ with no bond to the face or the layer. Whether that would stay wasn't calculated. Somewhere on its path inhibitors have moved across the face, with no barrier calculated for that.", "r²SCAN+rVV10": 0.9, "rev-vdW-DF2": 1.25, "optB88-vdW": 0.84}, {"member": "bare Ru(0001)", "note": "HfCp(NMe₂)₃ → C₁₁H₂₂HfN₃* + H*, by C–H scission. Its product has a HfC₁₁H₂₂N₃ with no bond to the face or the layer. Whether that would stay wasn't calculated.", "r²SCAN+rVV10": 1.43, "rev-vdW-DF2": 1.73, "optB88-vdW": 1.36}]}, {"quantity": "the whole precursor's adsorption energy on the layer with one molecule missing, in eV", "methods_and_checks": ["Plane-wave PAW DFT on slabs in the DFT code. Learned potentials proposed the structures, r²SCAN+rVV10 converged them, and any other method is a single point on those. Energies have no zero-point terms. Each member has the fastest of its searched reactions, by transition-state theory at 250 °C and 10 Pa, so the sort can change along the series. A product can fall back until its by-product leaves, or until a further step uses it up, which is assumed to take a second. An H atom that splits off an arriving molecule on a metal is assumed not to return. The layer is one packing in a small periodic cell, on an ideal slab, and a missing molecule repeats in every cell. A real layer has a range of gaps, and boundaries and dirt, and can spread aside to make room. A co-reactant can also change it, as by hydrolysing a silane's remaining ligands. So these numbers don't say whether a real film grows. No barrier in a layer has been checked against a measurement. Forty cases on layers were searched again, from another seed and with twice the effort. In r²SCAN+rVV10, 76 bound states moved by 0.06 eV on average (5% of the binding), and three were lower by 0.2 to 0.9 eV. 126 reactions' tops moved by 0.15 eV (13% of their mean distance from the gas's level): 12 were lower by 0.2 to 1.3 eV, and 14 higher by 0.2 to 1.0. So the fastest rate at 250 °C moved over a hundredfold on 17 of 75 faces. Both searches share their potentials and their rules for sites, and can miss the same path. These are calculated steps on ideal slabs, and no forecast of whether or where a film grows, even where the methods agree. A rule that we built on such steps called 22 of 50 published cases of selective deposition rightly (44%), where always saying “no selectivity” gets 25."], "members": [{"member": "amorphous SiO₂ with 4.1 OH per nm²", "r²SCAN+rVV10": -1.01, "rev-vdW-DF2": -0.92, "optB88-vdW": -1.39, "HSE06-D3(BJ)": -1.07, "ωB97M-V": -1.15}, {"member": "amorphous Si₃N₄ with 4.3 NH₂ and 4.3 NH per nm²", "r²SCAN+rVV10": -0.82, "rev-vdW-DF2": -0.77, "optB88-vdW": -1.15, "HSE06-D3(BJ)": -0.86, "ωB97M-V": -0.92}, {"member": "bare Cu(111)", "r²SCAN+rVV10": -1.33, "rev-vdW-DF2": -0.93, "optB88-vdW": -1.39}, {"member": "bare Ru(0001)", "r²SCAN+rVV10": -0.75, "rev-vdW-DF2": -0.62, "optB88-vdW": -0.95}]}, {"quantity": "the energy of the fastest reaction's top on the layer with one molecule missing, from the reactants, in eV", "methods_and_checks": ["Plane-wave PAW DFT on slabs in the DFT code. Learned potentials proposed the structures, r²SCAN+rVV10 converged them, and any other method is a single point on those. Energies have no zero-point terms. Each member has the fastest of its searched reactions, by transition-state theory at 250 °C and 10 Pa, so the sort can change along the series. A product can fall back until its by-product leaves, or until a further step uses it up, which is assumed to take a second. An H atom that splits off an arriving molecule on a metal is assumed not to return. The layer is one packing in a small periodic cell, on an ideal slab, and a missing molecule repeats in every cell. A real layer has a range of gaps, and boundaries and dirt, and can spread aside to make room. A co-reactant can also change it, as by hydrolysing a silane's remaining ligands. So these numbers don't say whether a real film grows. No barrier in a layer has been checked against a measurement. Forty cases on layers were searched again, from another seed and with twice the effort. In r²SCAN+rVV10, 76 bound states moved by 0.06 eV on average (5% of the binding), and three were lower by 0.2 to 0.9 eV. 126 reactions' tops moved by 0.15 eV (13% of their mean distance from the gas's level): 12 were lower by 0.2 to 1.3 eV, and 14 higher by 0.2 to 1.0. So the fastest rate at 250 °C moved over a hundredfold on 17 of 75 faces. Both searches share their potentials and their rules for sites, and can miss the same path. These are calculated steps on ideal slabs, and no forecast of whether or where a film grows, even where the methods agree. A rule that we built on such steps called 22 of 50 published cases of selective deposition rightly (44%), where always saying “no selectivity” gets 25."], "members": [{"member": "amorphous SiO₂ with 4.1 OH per nm²", "note": "O–H* + HfCp(NMe₂)₃ → O–Hf(C₅H₅)(NMe₂)₂* + HNMe₂.", "r²SCAN+rVV10": -0.26, "rev-vdW-DF2": -0.1, "optB88-vdW": -0.65, "HSE06-D3(BJ)": -0.23, "ωB97M-V": -0.5}, {"member": "amorphous Si₃N₄ with 4.3 NH₂ and 4.3 NH per nm²", "note": "N–H* + HfCp(NMe₂)₃ → N–Hf(C₅H₅)(NMe₂)₂* + HNMe₂. Its top is a constrained structure, and no saddle.", "r²SCAN+rVV10": 3.05, "rev-vdW-DF2": 3.38, "optB88-vdW": 2.84, "HSE06-D3(BJ)": 3.14, "ωB97M-V": 2.8}, {"member": "bare Cu(111)", "note": "HfCp(NMe₂)₃ → C₁₁H₂₂HfN₃* + H*, by C–H scission. Somewhere on its path inhibitors have moved across the face, with no barrier calculated for that.", "r²SCAN+rVV10": 0.14, "rev-vdW-DF2": 0.73, "optB88-vdW": 0.37}, {"member": "bare Ru(0001)", "note": "HfCp(NMe₂)₃ → C₁₁H₂₂HfN₃* + H*, by C–H scission. Somewhere on its path inhibitors have moved across the face, with no barrier calculated for that.", "r²SCAN+rVV10": 0.08, "rev-vdW-DF2": 0.62, "optB88-vdW": 0.31}]}]}